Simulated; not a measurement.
{"material": "amorphous Al₅₈Si₄₂ oxynitride with 27% N", "family": "silicate, aluminate and oxynitride glasses", "design": {"Al": 58, "Mg": 0, "Sr": 0, "La": 0, "Y": 0, "Sc": 0, "Ta": 0, "Ti": 0, "nitrogen": 27}, "nominal_atomic_percent": {"Al": 23.14, "Si": 16.76, "O": 43.88, "N": 16.23}, "method": "One small cell of this glass, which a learned potential quenched from the melt. r²SCAN in the DFT code relaxed the atoms without spin, in a cell whose volume the potential had set, and HSE06 was run on the result. A gap lies between a cell's highest filled and lowest empty levels at Γ, so tail and defect states count. The formation energy is from the elements' crystals and O₂ and N₂ molecules, with no correction. The quench is many orders of magnitude faster than any real melt's, and the glass has no hydrogen or pores, so a deposited film may be denser or lighter. This composition may crystallise, unmix or lose nitrogen when it is really melted.", "check_against_measurements": "None of these values has been checked against measurements.", "atoms_in_the_cell": {"Al": 19, "N": 13, "O": 35, "Si": 13}, "shows_crystalline_order": false, "formation_energy_ev_per_atom": -2.455, "r2scan_gap_ev": 2.994, "hse06_gap_ev": 3.896, "relaxation": {"converged": true, "steps": 5, "energy_change_ev": -0.069, "largest_force_left_ev_per_angstrom": 0.041}, "structure_from_the_learned_potential": {"cubic_cell_side_angstrom": 9.843, "positions_angstrom": {"Al": [[4.66, 8.234, 1.99], [8.302, 0.667, 8.689], [9.366, 8.341, 0.055], [1.752, 6.797, 5.791], [2.043, 6.674, 2.821], [7.161, 5.085, 4.046], [0.517, 3.302, 8.459], [2.541, 3.749, 6.011], [4.553, 5.109, 1.827], [1.012, 1.348, 0.626], [4.128, 0.739, 9.46], [9.142, 7.748, 4.082], [4.207, 8.488, 6.946], [1.314, 3.676, 2.144], [6.242, 2.313, 1.303], [6.106, 0.983, 6.976], [4.393, 5.119, 4.549], [1.276, 9.272, 7.267], [4.856, 5.914, 9.229]], "N": [[2.541, 8.524, 5.958], [4.917, 6.957, 7.727], [9.483, 8.988, 8.16], [8.861, 4.283, 8.054], [4.107, 4.434, 0.164], [6.051, 9.133, 2.82], [2.252, 3.533, 7.76], [9.445, 6.504, 9.646], [2.043, 6.974, 0.948], [2.688, 1.805, 0.013], [1.305, 4.117, 0.255], [7.798, 6.836, 7.309], [3.966, 0.666, 4.104]], "O": [[0.724, 5.351, 2.31], [8.146, 6.407, 4.085], [5.982, 5.371, 5.597], [4.013, 3.343, 4.907], [6.311, 1.098, 5.247], [0.88, 0.988, 6.604], [1.295, 2.983, 5.042], [0.14, 2.298, 2.081], [8.827, 8.748, 2.656], [1.4, 0.313, 4.093], [8.936, 8.692, 5.539], [3.297, 5.456, 3.051], [5.025, 6.728, 1.041], [6.26, 4.859, 8.214], [7.215, 9.571, 7.496], [9.067, 1.527, 4.473], [2.439, 8.68, 8.501], [1.006, 7.146, 4.194], [5.68, 1.139, 0.214], [2.935, 5.495, 5.616], [7.593, 1.364, 2.256], [4.584, 0.323, 7.704], [3.738, 9.131, 0.733], [0.97, 9.382, 0.717], [2.612, 2.76, 2.761], [7.171, 2.154, 7.943], [0.607, 6.364, 7.03], [7.188, 3.484, 0.401], [7.981, 3.673, 3.444], [7.945, 9.426, 0.434], [9.644, 1.775, 9.205], [5.651, 5.152, 3.202], [3.209, 8.155, 3.195], [5.229, 8.59, 5.462], [5.16, 2.69, 2.604]], "Si": [[0.872, 5.755, 0.65], [2.308, 8.462, 0.256], [8.33, 8.445, 6.996], [9.173, 5.97, 7.985], [2.76, 9.299, 4.376], [2.841, 3.472, 9.376], [3.912, 2.304, 3.565], [8.669, 2.29, 3.133], [5.527, 9.787, 4.395], [0.73, 1.461, 5.081], [6.243, 6.133, 7.053], [7.383, 3.678, 8.656], [7.54, 9.515, 2.083]]}}, "structure_relaxed_by_dft": {"cubic_cell_side_angstrom": 9.843, "positions_angstrom": {"Al": [[4.664, 8.243, 1.99], [8.293, 0.66, 8.684], [9.371, 8.333, 0.036], [1.758, 6.799, 5.8], [2.026, 6.672, 2.828], [7.153, 5.092, 4.034], [0.524, 3.297, 8.449], [2.54, 3.758, 6.013], [4.525, 5.14, 1.823], [1.017, 1.363, 0.621], [4.125, 0.741, 9.446], [9.138, 7.744, 4.098], [4.216, 8.49, 6.943], [1.333, 3.687, 2.173], [6.236, 2.313, 1.3], [6.119, 0.977, 6.968], [4.388, 5.111, 4.546], [1.281, 9.287, 7.262], [4.855, 5.911, 9.229]], "N": [[2.54, 8.529, 5.964], [4.922, 6.964, 7.741], [9.484, 8.994, 8.149], [8.868, 4.275, 8.035], [4.112, 4.436, 0.168], [6.06, 9.13, 2.823], [2.25, 3.567, 7.762], [9.454, 6.503, 9.625], [2.031, 6.971, 0.959], [2.685, 1.812, 9.839], [1.295, 4.1, 0.274], [7.8, 6.828, 7.288], [3.975, 0.66, 4.134]], "O": [[0.707, 5.358, 2.317], [8.133, 6.414, 4.089], [5.979, 5.375, 5.598], [4.014, 3.341, 4.91], [6.335, 1.065, 5.24], [0.89, 1.012, 6.612], [1.296, 2.998, 5.031], [0.151, 2.312, 2.088], [8.834, 8.734, 2.657], [1.404, 0.322, 4.107], [8.912, 8.695, 5.542], [3.273, 5.445, 3.057], [5.026, 6.741, 1.047], [6.255, 4.856, 8.214], [7.2, 9.55, 7.511], [9.071, 1.543, 4.479], [2.432, 8.679, 8.503], [1.002, 7.151, 4.205], [5.67, 1.142, 0.213], [2.952, 5.503, 5.628], [7.612, 1.356, 2.243], [4.581, 0.339, 7.685], [3.733, 9.132, 0.729], [0.965, 9.384, 0.706], [2.637, 2.749, 2.748], [7.161, 2.149, 7.941], [0.611, 6.36, 7.03], [7.176, 3.477, 0.386], [7.988, 3.68, 3.422], [7.944, 9.403, 0.433], [9.627, 1.776, 9.209], [5.632, 5.159, 3.198], [3.213, 8.152, 3.207], [5.25, 8.555, 5.453], [5.187, 2.64, 2.627]], "Si": [[0.852, 5.743, 0.661], [2.305, 8.46, 0.257], [8.321, 8.442, 6.997], [9.169, 5.967, 7.968], [2.762, 9.31, 4.385], [2.828, 3.494, 9.386], [3.928, 2.293, 3.575], [8.673, 2.295, 3.126], [5.537, 9.766, 4.402], [0.734, 1.479, 5.087], [6.24, 6.129, 7.054], [7.389, 3.677, 8.644], [7.551, 9.508, 2.081]]}}, "run_times": ["a learned potential's quench at 7 K/ps in LAMMPS, 4 melts to a run, 4 runs (401 atoms): 4,614 to 4,671 s each on 4 vCPUs (AMD EPYC).", "a learned potential's quench of 6 small cells in LAMMPS (80 atoms): 242 s on 4 vCPUs (AMD EPYC).", "r²SCAN relaxation, 6 runs (78 to 83 atoms): 25 to 58 s each on 16 vCPUs (AMD EPYC, Intel Xeon).", "r²SCAN single point, 6 runs (78 to 83 atoms): 6 to 16 s each on 16 vCPUs (AMD EPYC, Intel Xeon).", "HSE06 single point, 6 runs (78 to 83 atoms): 23 to 99 s each on 16 vCPUs (AMD EPYC, Intel Xeon)."]}